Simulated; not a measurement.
{"series": "Diffusion of Zn along the Σ3 (111)[1-10] symmetric tilt boundary of metals", "what_changes": "the host", "about": "These values are gathered from the members' own records, and the series may have further members that aren't given here. A pair of members is compared in the methods that have both. The methods disagree on it if two put it in opposite orders, each by more than any stated margin, and it's otherwise too close to tell if one is within that margin. Signs are counted likewise. A percentage is null where the mean size is within the margin. Agreement between methods doesn't show that they're right.", "quantities": [{"quantity": "activation energy in the easiest direction, in eV", "methods_and_checks": ["r²SCAN forms and saddles in the DFT code, from a learned potential's search, with the other methods as single points on those structures, scaled to their own lattices. They're at 0 K, with one defect in a small periodic cell. Each activation energy counts from the lowest state in its own cell, so a boundary that binds the mover can have a higher one than the crystal and still carry more. H, B, C, N and O were made to travel only as interstitials. This sort missed its lab check, of activation energies in metals. Differences between guests in one metal were off by 0.41 eV, or 148% of their measured size. Differences between metals' self-diffusion were off by 0.50 eV, or 54% of their measured size. Most guests' measurements are of the triple product, which includes segregation, and were compared with the route's top over the guest in the perfect crystal. The median of three of our higher-energy boundaries stood for a polycrystal. Each was taken in its easiest direction, though a real polycrystal needs the harder ones too."], "members": [{"member": "Al (fcc)", "r²SCAN": 1.35, "PBEsol": 1.22, "RPBE": 1.09}, {"member": "Cu (fcc)", "r²SCAN": 1.88, "PBEsol": 1.99, "RPBE": 1.61}, {"member": "Mo (bcc)", "r²SCAN": 1.86, "PBEsol": 1.91, "RPBE": 1.72}, {"member": "Rh (fcc)", "r²SCAN": 3.17, "PBEsol": 3.5, "RPBE": 2.94}, {"member": "Ir (fcc)", "r²SCAN": 3.53, "PBEsol": 3.86, "RPBE": 3.31}], "agreement": {"margin": 0.05, "all methods": {"on_each_member's_sign": {"agree": 5, "disagree": 0}, "on_each_pair's_order": {"agree": 9, "disagree": 1}}, "PBEsol against r²SCAN": {"on_each_member's_sign": {"agree": 5, "disagree": 0}, "on_each_pair's_order": {"agree": 9, "disagree": 0, "too_close_to_tell": 1}, "mean_difference": 0.138, "mean_absolute_difference_as_percent_of_the_mean_size": 8.1, "mean_absolute_difference_in_changes_between_members_as_percent_of_their_mean_size": 21.2}, "RPBE against r²SCAN": {"on_each_member's_sign": {"agree": 5, "disagree": 0}, "on_each_pair's_order": {"agree": 9, "disagree": 0, "too_close_to_tell": 1}, "mean_difference": -0.224, "mean_absolute_difference_as_percent_of_the_mean_size": 9.5, "mean_absolute_difference_in_changes_between_members_as_percent_of_their_mean_size": 5.3}}}, {"quantity": "segregation energy of the lowest state, in eV (negative where it's bound)", "methods_and_checks": ["r²SCAN forms and saddles in the DFT code, from a learned potential's search, with the other methods as single points on those structures, scaled to their own lattices. They're at 0 K, with one defect in a small periodic cell. Each activation energy counts from the lowest state in its own cell, so a boundary that binds the mover can have a higher one than the crystal and still carry more. H, B, C, N and O were made to travel only as interstitials. This sort missed its lab check, of activation energies in metals. Differences between guests in one metal were off by 0.41 eV, or 148% of their measured size. Differences between metals' self-diffusion were off by 0.50 eV, or 54% of their measured size. Most guests' measurements are of the triple product, which includes segregation, and were compared with the route's top over the guest in the perfect crystal. The median of three of our higher-energy boundaries stood for a polycrystal. Each was taken in its easiest direction, though a real polycrystal needs the harder ones too."], "members": [{"member": "Al (fcc)", "r²SCAN": 0.0, "PBEsol": 0.0, "RPBE": 0.0}, {"member": "Cu (fcc)", "r²SCAN": 0.0, "PBEsol": -0.01, "RPBE": 0.0}, {"member": "Mo (bcc)", "r²SCAN": -0.61, "PBEsol": -0.51, "RPBE": -0.45}, {"member": "Rh (fcc)", "r²SCAN": -0.1, "PBEsol": -0.11, "RPBE": -0.09}, {"member": "Ir (fcc)", "r²SCAN": -0.2, "PBEsol": -0.21, "RPBE": -0.19}], "agreement": {"margin": 0.05, "all methods": {"on_each_member's_sign": {"agree": 3, "disagree": 0, "too_close_to_tell": 2}, "on_each_pair's_order": {"agree": 9, "disagree": 0, "too_close_to_tell": 1}}, "PBEsol against r²SCAN": {"on_each_member's_sign": {"agree": 3, "disagree": 0, "too_close_to_tell": 2}, "on_each_pair's_order": {"agree": 9, "disagree": 0, "too_close_to_tell": 1}, "mean_difference": 0.014, "mean_absolute_difference_as_percent_of_the_mean_size": 14.3, "mean_absolute_difference_in_changes_between_members_as_percent_of_their_mean_size": 16.2}, "RPBE against r²SCAN": {"on_each_member's_sign": {"agree": 3, "disagree": 0, "too_close_to_tell": 2}, "on_each_pair's_order": {"agree": 9, "disagree": 0, "too_close_to_tell": 1}, "mean_difference": 0.036, "mean_absolute_difference_as_percent_of_the_mean_size": 19.8, "mean_absolute_difference_in_changes_between_members_as_percent_of_their_mean_size": 23.2}}}, {"quantity": "activation energy in the easiest direction less the perfect crystal's, in eV", "methods_and_checks": ["r²SCAN forms and saddles in the DFT code, from a learned potential's search, with the other methods as single points on those structures, scaled to their own lattices. They're at 0 K, with one defect in a small periodic cell. Each activation energy counts from the lowest state in its own cell, so a boundary that binds the mover can have a higher one than the crystal and still carry more. H, B, C, N and O were made to travel only as interstitials. This sort missed its lab check, of activation energies in metals. Differences between guests in one metal were off by 0.41 eV, or 148% of their measured size. Differences between metals' self-diffusion were off by 0.50 eV, or 54% of their measured size. Most guests' measurements are of the triple product, which includes segregation, and were compared with the route's top over the guest in the perfect crystal. The median of three of our higher-energy boundaries stood for a polycrystal. Each was taken in its easiest direction, though a real polycrystal needs the harder ones too."], "members": [{"member": "Al (fcc)", "r²SCAN": -0.06, "PBEsol": -0.07, "RPBE": -0.08}, {"member": "Cu (fcc)", "r²SCAN": -0.03, "PBEsol": -0.02, "RPBE": -0.03}, {"member": "Mo (bcc)", "r²SCAN": -2.5, "PBEsol": -2.27, "RPBE": -2.2}, {"member": "Rh (fcc)", "r²SCAN": -0.31, "PBEsol": -0.31, "RPBE": -0.3}, {"member": "Ir (fcc)", "r²SCAN": -0.57, "PBEsol": -0.58, "RPBE": -0.56}], "agreement": {"margin": 0.05, "all methods": {"on_each_member's_sign": {"agree": 4, "disagree": 0, "too_close_to_tell": 1}, "on_each_pair's_order": {"agree": 9, "disagree": 0, "too_close_to_tell": 1}}, "PBEsol against r²SCAN": {"on_each_member's_sign": {"agree": 4, "disagree": 0, "too_close_to_tell": 1}, "on_each_pair's_order": {"agree": 9, "disagree": 0, "too_close_to_tell": 1}, "mean_difference": 0.044, "mean_absolute_difference_as_percent_of_the_mean_size": 7.5, "mean_absolute_difference_in_changes_between_members_as_percent_of_their_mean_size": 9.2}, "RPBE against r²SCAN": {"on_each_member's_sign": {"agree": 4, "disagree": 0, "too_close_to_tell": 1}, "on_each_pair's_order": {"agree": 9, "disagree": 0, "too_close_to_tell": 1}, "mean_difference": 0.06, "mean_absolute_difference_as_percent_of_the_mean_size": 9.8, "mean_absolute_difference_in_changes_between_members_as_percent_of_their_mean_size": 11.9}}}, {"quantity": "activation energy of that mover's dilute flux in the easiest direction less the perfect crystal's, in eV (with the segregation energy counted)", "methods_and_checks": ["r²SCAN forms and saddles in the DFT code, from a learned potential's search, with the other methods as single points on those structures, scaled to their own lattices. They're at 0 K, with one defect in a small periodic cell. Each activation energy counts from the lowest state in its own cell, so a boundary that binds the mover can have a higher one than the crystal and still carry more. H, B, C, N and O were made to travel only as interstitials. This sort missed its lab check, of activation energies in metals. Differences between guests in one metal were off by 0.41 eV, or 148% of their measured size. Differences between metals' self-diffusion were off by 0.50 eV, or 54% of their measured size. Most guests' measurements are of the triple product, which includes segregation, and were compared with the route's top over the guest in the perfect crystal. The median of three of our higher-energy boundaries stood for a polycrystal. Each was taken in its easiest direction, though a real polycrystal needs the harder ones too."], "members": [{"member": "Al (fcc)", "r²SCAN": -0.06, "PBEsol": -0.08, "RPBE": -0.08}, {"member": "Cu (fcc)", "r²SCAN": -0.03, "PBEsol": -0.03, "RPBE": -0.03}, {"member": "Mo (bcc)", "r²SCAN": -3.1, "PBEsol": -2.78, "RPBE": -2.65}, {"member": "Rh (fcc)", "r²SCAN": -0.4, "PBEsol": -0.42, "RPBE": -0.39}, {"member": "Ir (fcc)", "r²SCAN": -0.77, "PBEsol": -0.78, "RPBE": -0.75}], "agreement": {"margin": 0.05, "all methods": {"on_each_member's_sign": {"agree": 4, "disagree": 0, "too_close_to_tell": 1}, "on_each_pair's_order": {"agree": 9, "disagree": 0, "too_close_to_tell": 1}}, "PBEsol against r²SCAN": {"on_each_member's_sign": {"agree": 4, "disagree": 0, "too_close_to_tell": 1}, "on_each_pair's_order": {"agree": 9, "disagree": 0, "too_close_to_tell": 1}, "mean_difference": 0.054, "mean_absolute_difference_as_percent_of_the_mean_size": 8.5, "mean_absolute_difference_in_changes_between_members_as_percent_of_their_mean_size": 10.2}, "RPBE against r²SCAN": {"on_each_member's_sign": {"agree": 4, "disagree": 0, "too_close_to_tell": 1}, "on_each_pair's_order": {"agree": 9, "disagree": 0, "too_close_to_tell": 1}, "mean_difference": 0.092, "mean_absolute_difference_as_percent_of_the_mean_size": 11.5, "mean_absolute_difference_in_changes_between_members_as_percent_of_their_mean_size": 14.0}}}]}